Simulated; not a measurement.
{"property": "segregation of a dopant, solute or vacancy to a planar fault", "host": "GaN", "host_structure": "wurtzite", "fault": "prismatic stacking fault on (1 1 -2 0), with a shift of 1/2[1 -1 0 1]", "guest": "Sn on a site of Ga, at a charge of +1", "series": ["Guests on sites of Ga at the prismatic stacking fault on (1 1 -2 0), with a shift of 1/2[1 -1 0 1] in wurtzite GaN"], "definition": "A segregation energy is that of the cell with the guest at a site, less that with it at the reference, 12.0 Å from the fault's middle. A negative one means that the fault binds the guest. The cell has a uniform background of opposite charge, and no free carriers. The record is for this charge alone, which needn't be the stable one.", "method": "r²SCAN, with plane waves and PAW, in a fixed periodic cell of 240 sites, in which the faults lie 24 Å apart and the guest 10.4 Å from its images. The learned potential PET-MAD, which knows no charge, relaxed 24 starts, with the guest or its neighbours pushed off each site. r²SCAN relaxed every atom, from each ideal site, shaken and without symmetry. The plane waves faded out smoothly about a cutoff of 510 eV, with Gaussian smearing of 0.01 eV, and energies are taken to zero width. The k-mesh was 2×2×1, shifted off Γ. The DFT code's search for lower electronic states ran on each final structure, and included magnetic ones. HSE06 and PBEsol repeated the main sites as single points on r²SCAN's structures, at 480 and 480 eV. The structures were scaled by 1.000 for PBEsol, which brings the pure host to that functional's own volume. There is no spin–orbit coupling, and no vibration or temperature. Neighbours are listed out to 2.37 Å, or to 1.22 times the nearest one's distance if that is more.", "known_errors": "No segregation energy has been checked against a measurement. Wider or longer cells moved ten guests' energies by 0.003 eV (3%) on average, and at most by 0.019. A search with about three times the starts, and harder shakes, changed one of 32 cases drawn at random by over 0.01 eV: an interstitial H, by 0.08. None of those guests had a lone pair.", "segregation_energy_on_the_site_nearest_the_fault's_middle_eV": {"r2SCAN": -0.038, "HSE06": -0.015, "PBEsol": -0.044}, "agreement": "The methods agree on the sign. They span 0.029, or 90% of their mean size.", "sites": [{"height_ang": 0.92, "segregation_energy_eV": {"r2SCAN": -0.038, "HSE06": -0.015, "PBEsol": -0.044}, "r2SCAN": {"without_the_guest": {"neighbours_ang": "1 N at 1.914, 1 N at 1.942, 1 N at 1.960, 1 N at 2.017", "bader_charge_e": 1.65}, "neighbours_ang": "1 N at 2.020, 2 N at 2.050, 1 N at 2.115", "move_off_the_site_ang": 0.07, "bader_charge_e": 2.02, "gap_on_a_mesh_that_misses_the_band_edges_eV": 2.9}}, {"height_ang": 2.47, "segregation_energy_eV": {"r2SCAN": 0.036, "HSE06": 0.034, "PBEsol": 0.033}, "r2SCAN": {"without_the_guest": {"neighbours_ang": "1 N at 1.902, 1 N at 1.936, 1 N at 1.945, 1 N at 1.954", "bader_charge_e": 1.68}, "neighbours_ang": "1 N at 2.002, 1 N at 2.037, 2 N at 2.047", "move_off_the_site_ang": 0.01, "bader_charge_e": 2.07, "gap_on_a_mesh_that_misses_the_band_edges_eV": 3.0}}, {"height_ang": 4.07, "segregation_energy_eV": {"r2SCAN": 0.01}, "r2SCAN": {"without_the_guest": {"neighbours_ang": "2 N at 1.945, 2 N at 1.950", "bader_charge_e": 1.67}, "neighbours_ang": "2 N at 2.042, 1 N at 2.046, 1 N at 2.053", "move_off_the_site_ang": 0.0, "bader_charge_e": 2.06, "gap_on_a_mesh_that_misses_the_band_edges_eV": 2.98}}, {"height_ang": 5.66, "segregation_energy_eV": {"r2SCAN": -0.002}, "r2SCAN": {"without_the_guest": {"neighbours_ang": "3 N at 1.945, 1 N at 1.954", "bader_charge_e": 1.67}, "neighbours_ang": "3 N at 2.042, 1 N at 2.055", "move_off_the_site_ang": 0.0, "bader_charge_e": 2.05, "gap_on_a_mesh_that_misses_the_band_edges_eV": 2.97}}, {"height_ang": -10.44, "segregation_energy_eV": {"r2SCAN": 0.0}, "r2SCAN": {"without_the_guest": {"neighbours_ang": "3 N at 1.946, 1 N at 1.953", "bader_charge_e": 1.67}, "neighbours_ang": "3 N at 2.043, 1 N at 2.055", "move_off_the_site_ang": 0.0, "bader_charge_e": 2.05, "gap_on_a_mesh_that_misses_the_band_edges_eV": 2.93}}, {"height_ang": 12.03, "role": "the reference", "stands_at_eV": 0.0, "r2SCAN": {"without_the_guest": {"neighbours_ang": "3 N at 1.946, 1 N at 1.953", "bader_charge_e": 1.67}, "neighbours_ang": "3 N at 2.042, 1 N at 2.055", "move_off_the_site_ang": 0.0, "bader_charge_e": 2.05, "gap_on_a_mesh_that_misses_the_band_edges_eV": 2.93}}], "clean_fault_r2SCAN": {"energy_mJ_per_m2": 1021, "expansion_along_the_normal_ang": 0.185, "volume_for_each_site_ang3": 11.47}, "perfect_crystal_r2SCAN": {"space_group": "P6_3mc (186)", "unstrained_cell_to_which_the_indices_refer": {"a_ang": 3.184, "b_ang": 3.184, "c_ang": 5.184, "alpha": 90.0, "beta": 90.0, "gamma": 120.0}, "bulk_modulus_at_fixed_shape_and_sites_GPa": 197, "unstrained_gap_eV": 2.37}, "structures_r2SCAN": {"about": "The atoms are those nearest the guest, in Å from it, with z along the fault's normal.", "cell_ang": [[10.369, 0.0, 0.0], [0.0, 11.029, 0.0], [-2.592, 0.0, 24.063]], "at_a_height_of_0.92_ang": ["Sn 0.000 0.000 0.000", "N 0.662 0.898 1.684", "N 0.664 -0.072 -1.936", "N -2.051 0.000 0.003", "N 0.637 -2.017 -0.014", "Ga -0.024 -2.001 -1.889", "Ga -0.030 2.725 1.608", "N 3.190 -0.027 0.007", "Ga 2.625 0.874 1.599", "Ga -2.658 0.881 1.601", "Ga 2.627 -0.088 -1.880", "Ga -0.037 -0.095 3.232", "Ga -2.653 -0.083 -1.885", "Ga 2.603 -1.957 0.004", "Ga -0.029 -2.877 1.577", "Ga -2.642 -1.963 0.002", "N -1.963 -1.975 -1.836", "Ga -0.032 0.862 -3.457", "N 0.629 3.514 0.007"], "at_the_reference": ["Sn 0.000 0.000 0.000", "N 0.660 0.964 1.675", "N 0.660 0.964 -1.675", "N 0.660 -1.934 0.000", "N -2.055 0.001 0.000", "N 3.192 0.001 0.000", "Ga 2.633 -1.869 0.000", "Ga 2.633 0.934 1.623", "Ga 2.633 0.934 -1.623", "Ga -0.016 -2.802 -1.629", "Ga -2.642 -1.878 0.000", "Ga -0.016 2.807 -1.620", "Ga -0.016 -2.802 1.629", "Ga -0.016 2.807 1.620", "Ga -2.642 0.939 1.630", "Ga -2.642 0.939 -1.630", "Ga -0.015 -0.006 -3.248", "Ga -0.015 -0.006 3.248"]}, "run_times": ["r²SCAN relaxation of the perfect crystal, in the DFT code (4 atoms): 12 s on 8 vCPUs (AMD EPYC).", "a search of a boundary's structures on the learned potential PET-MAD (60 atoms): 46 s on 16 vCPUs (AMD EPYC).", "r²SCAN relaxation of a fault, with single points of it and of the perfect crystal, in the DFT code (60 atoms): 368 s on 16 vCPUs (AMD EPYC).", "a search of a guest's sites and forms on the learned potential PET-MAD (240 atoms): 115 s on 16 vCPUs (AMD EPYC).", "r²SCAN runs of the wide cell without a guest, in the DFT code, 2 runs (240 atoms): 46 to 142 s each on 16 vCPUs (AMD EPYC, Intel Xeon).", "r²SCAN relaxation and single point of a guest at one site, in the DFT code, 6 runs (240 atoms): 358 to 811 s each on 16 vCPUs (AMD EPYC 9R45, Intel Xeon).", "HSE06 single points on r²SCAN's structures, in the DFT code (240 atoms): 4,011 s on 32 vCPUs (AMD EPYC 9755).", "PBEsol search for the perfect crystal's volume, in the DFT code (4 atoms): 4 s on 8 vCPUs (AMD EPYC).", "PBEsol single points on r²SCAN's structures, in the DFT code, 3 runs (240 atoms): 247 to 322 s each on 16 vCPUs (Intel Xeon 6975P-C, Intel Xeon Platinum 8488C)."]}